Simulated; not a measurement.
{"material": "Pm-3m ThTe(100) on Pm-3m BaZrO₃(100)", "family": "metals on semiconductors and insulators", "design": {"substrate": "BaZrO3", "film": "ThTe", "fit": 1}, "method": "One abrupt interface between two stoichiometric slabs in vacuum, at 0 K, with the film strained to the substrate. Indices are on the axes of each space group's standard setting. Each crystal was relaxed beforehand in r²SCAN+rVV10 in VASP. The learned potential PET-MAD ranked its faces and endings, and with D3 chose the arrangement, and but for magnetic metals and some other magnets set the film's thinning and inner displacements and each slab's far face, which DFT holds as they are. r²SCAN+rVV10 in our DFT code (PAW, 480 eV, dipole correction) relaxed up to 6 Å on each side of the interface, and the same atoms of each slab alone, for up to three pairs of endings. The values are those of the pair with the highest work of separation less the cost of its two cuts, which is the potential's less what the bare slabs gain in DFT. Band edges are those of the unstrained bulk crystals in HSE06, plus any spin–orbit shift from r²SCAN in VASP, lined up by the atoms' potentials in each slab's middle, and followed to the interface along any field there.", "check_against_measurements": {"summary": "The barriers were compared with published measurements on 249 pairs, whatever face was measured and with a pair's two barriers related by its measured gap, and were 0.45 eV off for electrons and 0.53 for holes (root mean square), with the largest misses on wide gaps. Their differences between two substrates under one metal beat predicting none, though for electrons only narrowly without the gaps of over 5 eV, but those between two metals on one substrate didn't: they were 0.44 eV off against 0.38, though 70% of those measured at 0.2 eV or more had the right sign. The works were compared with those of 62 pairs, mostly from liquid drops on ceramics or glass and then raised by 28% (the median by which the solid metals' calculated surface energies exceed their liquids' measured surface tensions), and were 0.76 J/m² too high on average, most of all on nitrides, SiC and diamond, and their differences were worse than predicting none (1.04 against 0.54 J/m²). The dipole is unchecked. Where two metals' barriers were calculated to differ by 0.65 eV or more, the measured difference was typically a third of that, so a ranking of metals is the calculation's, and may not hold in real contacts. The 25 electron barriers that were calculated at 0.6 eV or less, with 1.5 eV or more for holes, were 0.5 eV too low on average. About a fifth of the library was added after this comparison: most of its magnets, ordered alloys and semimetals, every crystal of over 24 atoms, and those with Pr, Nd or a noble gas. Eleven electron barriers with those metals, seven of them Cr's, were then 0.77 eV off, or 0.43 without Cr on BN, which was 2.2 eV too low. Three more were stopped unfinished.", "properties": {"electron barrier": {"bar": "missed, with an error in a change of substrate of 0.63 eV, against a bar of 0.40 and 1.31 for predicting no change", "least_change_taken_as_resolved": "0.65 eV"}, "hole barrier": {"bar": "missed, with an error in a change of substrate of 0.80 eV, against a bar of 0.40 and 1.71 for predicting no change", "least_change_taken_as_resolved": "0.8 eV"}}, "failed": {"a barrier's change between two metals on one substrate": "an error of 0.44 eV, against a bar of 0.40 and 0.38 for predicting no change", "work of separation": "an error in a change of 1.04 J/m², against a bar of 0.45 and 0.54 for predicting no change"}}, "known_limit": "Against measurements of liquid metals on crystals with a gap, this method's works of separation did worse than predicting no change. They are those of ideal, clean faces, and can be many times the measured ones, above all on diamond, SiC and nitrides.", "warnings": ["Nothing tests how far the two crystals would react in time, or whether this interface could be grown. Other faces, endings or oxygen contents can give very different values."], "caution": "Some of these results are doubtful; see the notes after them.", "substrate": {"formula": "BaZrO3", "space_group": "Pm-3m", "lattice_lengths_A": [4.195, 4.195, 4.195], "face": "(100)", "cells_in_the_ending": 1, "outer_planes_before_relaxing": "ZrO₂, BaO at 2.1 Å", "on_the_relaxed_bare_face": "each element's outermost atom lies at a depth of 0.0 Å for O, 0.0 Å for Zr and 1.9 Å for Ba", "hse06_gap_eV": 4.68, "r2scan_rvv10_gap_without_spin_orbit_coupling_eV": 3.74, "spin_orbit_coupling_included": true, "bare_ionisation_energy_eV": 6.45, "bare_electron_affinity_eV": 1.77}, "film": {"formula": "ThTe", "space_group": "Pm-3m", "lattice_lengths_A": [3.852, 3.852, 3.852], "face": "(100)", "cells_in_the_ending": 1, "outer_planes_before_relaxing": "Th, Te at 1.9 Å", "on_the_relaxed_bare_face": "each element's outermost atom lies at a depth of 0.0 Å for Th and 1.8 Å for Te", "note": "The lattice lengths are the unstrained crystal's, and the bare levels the strained film's.", "bare_work_function_eV": 3.97}, "fit": "5 cells of ThTe(100) on 4 of BaZrO₃(100), with [02-1] along [010], in 70.4 Å² and 130 atoms; the film is strained by −2.6% and −2.6% in the plane and +2.8% along its normal", "values": {"electron_barrier_eV": 0.65, "hole_barrier_eV": 4.03, "work_of_separation_J_per_m2": 1.76, "shortest_distance_across_A": 2.19, "interface_dipole_eV": 1.55}, "standard_errors": {}, "definitions": {"electron_barrier_eV": "The substrate's conduction edge less the Fermi level.", "hole_barrier_eV": "The Fermi level less the substrate's valence edge.", "work_of_separation_J_per_m2": "The energy to part the interface into two relaxed slabs, with the film still strained.", "shortest_distance_across_A": "The shortest distance between an atom of the substrate and one of the film.", "interface_dipole_eV": "How far joining raises the film's levels against the substrate's, from where a common vacuum level puts them."}, "search": ["the learned potential PET-MAD, with D3's dispersion, relaxed 32 placings of 4 pairs of endings, and has a work of separation of 1.69 J/m² for this one", "BaZrO₃ ends, before relaxing and in one cell of its face, in ZrO₂, BaO at 2.1 Å", "ThTe ends, before relaxing and in one cell of its face, in Th, Te at 1.9 Å"], "other_endings": ["in the same DFT with BaZrO₃ ending in BaO, ZrO₂ at 2.1 Å, which ranks 0.37 J/m² behind: electron barrier 0.09 eV, hole barrier 4.59 eV, dipole +3.78 eV and work of separation 1.39 J/m², with a bare ionisation energy of 4.78 eV for BaZrO₃ and Th–O nearest across (its joined cell's furthest atom, of Th, moved 1.37 Å; less sure, for charge in r²SCAN's own bands and a rearranged joined cell)", "in the same DFT with ThTe ending in Te, Th at 1.9 Å, which ranks 1.34 J/m² behind: electron barrier 3.16 eV, hole barrier 1.52 eV, dipole +0.04 eV and work of separation 0.42 J/m², with a bare work function of 4.97 eV for ThTe and Te–O nearest across (its joined cell's furthest atom, of O, moved 0.17 Å)"], "bonding": "shortest distance across 2.19 Å (Th–O, the film's atom first); contacts within 1.17 times their covalent radii and 0.7 Å of both atoms' shortest: Th–O 14.2 per nm² at 2.19–2.76 Å, Th–Zr 1.4 per nm² at 3.06 Å", "structure": {"cell_A": [[8.389, 0.0, 0.0], [0.0, 8.389, 0.0], [0.0, 0.0, 44.8]], "symbols": "Ba O Zr O O Ba O Zr O O Ba O Zr O O Ba O Zr O O Ba O Zr O O Ba O Zr O O Ba O Zr O O Ba O Zr O O Ba O Zr O O Ba O Zr O O Ba O Zr O O Ba O Zr O O Ba O Zr O O Ba O Zr O O Ba O Zr O O Ba O Zr O O Ba O Zr O O Ba O Zr O O Ba O Zr O O Ba O Zr O O Te Th Te Th Te Th Te Th Te Th Te Th Te Th Te Th Te Th Te Th Te Th Te Th Te Th Te Th Te Th", "substrate_atoms": 100, "positions_from_the_learned_potential_A": [[0.01, 0.0, 6.99], [2.09, 2.09, 6.84], [2.1, 2.1, 8.89], [8.39, 2.09, 8.91], [2.1, 8.39, 8.91], [0.0, 8.39, 11.06], [2.1, 2.1, 11.04], [2.1, 2.1, 13.13], [0.0, 2.1, 13.13], [2.1, 0.0, 13.13], [0.0, 0.0, 15.22], [2.1, 2.1, 15.22], [2.1, 2.1, 17.32], [0.0, 2.1, 17.32], [2.1, 0.0, 17.32], [0.0, 0.0, 19.42], [2.1, 2.1, 19.42], [2.11, 2.08, 21.5], [0.01, 2.08, 21.54], [2.11, 0.01, 21.53], [8.37, 8.38, 23.63], [2.13, 2.11, 23.67], [2.22, 2.73, 25.66], [0.13, 2.69, 25.99], [1.75, 8.22, 25.65], [0.01, 4.2, 6.99], [2.09, 6.29, 6.84], [2.1, 6.29, 8.89], [8.39, 6.29, 8.91], [2.1, 4.19, 8.91], [0.0, 4.19, 11.06], [2.1, 6.29, 11.04], [2.1, 6.29, 13.13], [0.0, 6.29, 13.13], [2.1, 4.19, 13.13], [0.0, 4.19, 15.22], [2.1, 6.29, 15.22], [2.1, 6.29, 17.32], [0.0, 6.29, 17.32], [2.1, 4.19, 17.32], [0.0, 4.19, 19.42], [2.1, 6.29, 19.42], [2.1, 6.33, 21.47], [8.38, 6.31, 21.54], [2.09, 4.2, 21.51], [8.38, 4.2, 23.37], [2.08, 6.35, 23.58], [1.96, 6.04, 25.61], [8.29, 5.66, 25.88], [2.22, 4.4, 27.01], [4.2, 0.0, 6.99], [6.28, 2.09, 6.84], [6.29, 2.1, 8.89], [4.19, 2.09, 8.91], [6.29, 8.39, 8.91], [4.19, 8.39, 11.06], [6.29, 2.1, 11.04], [6.29, 2.1, 13.13], [4.19, 2.1, 13.13], [6.29, 0.0, 13.13], [4.19, 0.0, 15.22], [6.29, 2.1, 15.22], [6.29, 2.1, 17.32], [4.19, 2.1, 17.32], [6.29, 0.0, 17.32], [4.19, 0.0, 19.42], [6.29, 2.1, 19.42], [6.29, 2.07, 21.48], [4.2, 2.1, 21.55], [6.27, 8.38, 21.53], [4.2, 8.39, 23.79], [6.33, 2.05, 23.61], [6.47, 2.35, 25.65], [4.29, 2.54, 25.77], [6.52, 0.15, 25.72], [4.2, 4.2, 6.99], [6.28, 6.29, 6.84], [6.29, 6.29, 8.89], [4.19, 6.29, 8.91], [6.29, 4.19, 8.91], [4.19, 4.19, 11.06], [6.29, 6.29, 11.04], [6.29, 6.29, 13.13], [4.19, 6.29, 13.13], [6.29, 4.19, 13.13], [4.19, 4.19, 15.22], [6.29, 6.29, 15.22], [6.29, 6.29, 17.32], [4.19, 6.29, 17.32], [6.29, 4.19, 17.32], [4.19, 4.19, 19.42], [6.29, 6.29, 19.42], [6.28, 6.32, 21.5], [4.19, 6.29, 21.53], [6.3, 4.19, 21.51], [4.22, 4.2, 23.38], [6.27, 6.27, 23.67], [6.16, 5.69, 25.71], [4.11, 5.97, 25.79], [6.27, 4.0, 27.0], [7.48, 1.81, 37.96], [8.32, 4.33, 36.19], [7.48, 1.82, 34.11], [8.31, 4.32, 32.17], [7.51, 1.88, 30.07], [0.03, 4.33, 27.95], [0.76, 6.85, 37.96], [1.6, 0.97, 36.19], [0.77, 6.85, 34.11], [1.59, 0.96, 32.14], [0.75, 6.75, 30.16], [1.61, 0.3, 27.77], [4.12, 0.14, 37.96], [4.96, 2.65, 36.19], [4.13, 0.14, 34.11], [4.95, 2.64, 32.17], [4.1, 0.16, 30.21], [4.61, 2.69, 28.22], [5.8, 5.17, 37.96], [6.64, 7.68, 36.19], [5.8, 5.17, 34.11], [6.65, 7.71, 32.12], [5.91, 5.15, 30.24], [6.49, 8.12, 27.87], [2.44, 3.49, 37.96], [3.28, 6.0, 36.19], [2.45, 3.5, 34.11], [3.3, 6.03, 32.19], [2.39, 3.54, 30.3], [3.57, 5.97, 28.33]], "relaxed_positions_A": [[0.01, 0.0, 6.99], [2.09, 2.09, 6.84], [2.1, 2.1, 8.89], [8.39, 2.09, 8.91], [2.1, 8.39, 8.91], [0.0, 8.39, 11.06], [2.1, 2.1, 11.04], [2.1, 2.1, 13.13], [0.0, 2.1, 13.13], [2.1, 0.0, 13.13], [0.0, 0.0, 15.22], [2.1, 2.1, 15.22], [2.1, 2.1, 17.32], [0.0, 2.1, 17.32], [2.1, 0.0, 17.32], [0.0, 0.0, 19.42], [2.1, 2.1, 19.42], [2.11, 2.08, 21.53], [0.01, 2.07, 21.54], [2.12, 0.01, 21.49], [8.37, 8.35, 23.62], [2.15, 2.13, 23.65], [2.21, 2.65, 25.7], [0.11, 2.66, 25.98], [1.75, 8.29, 25.61], [0.01, 4.2, 6.99], [2.09, 6.29, 6.84], [2.1, 6.29, 8.89], [8.39, 6.29, 8.91], [2.1, 4.19, 8.91], [0.0, 4.19, 11.06], [2.1, 6.29, 11.04], [2.1, 6.29, 13.13], [0.0, 6.29, 13.13], [2.1, 4.19, 13.13], [0.0, 4.19, 15.22], [2.1, 6.29, 15.22], [2.1, 6.29, 17.32], [0.0, 6.29, 17.32], [2.1, 4.19, 17.32], [0.0, 4.19, 19.42], [2.1, 6.29, 19.42], [2.1, 6.32, 21.5], [8.38, 6.31, 21.51], [2.08, 4.2, 21.49], [8.38, 4.21, 23.4], [2.05, 6.35, 23.57], [2.0, 6.09, 25.64], [8.34, 5.57, 25.82], [2.21, 4.32, 26.96], [4.2, 0.0, 6.99], [6.28, 2.09, 6.84], [6.29, 2.1, 8.89], [4.19, 2.09, 8.91], [6.29, 8.39, 8.91], [4.19, 8.39, 11.06], [6.29, 2.1, 11.04], [6.29, 2.1, 13.13], [4.19, 2.1, 13.13], [6.29, 0.0, 13.13], [4.19, 0.0, 15.22], [6.29, 2.1, 15.22], [6.29, 2.1, 17.32], [4.19, 2.1, 17.32], [6.29, 0.0, 17.32], [4.19, 0.0, 19.42], [6.29, 2.1, 19.42], [6.29, 2.06, 21.51], [4.2, 2.12, 21.53], [6.27, 8.38, 21.47], [4.19, 8.39, 23.82], [6.32, 1.99, 23.63], [6.48, 2.22, 25.71], [4.32, 2.51, 25.79], [6.44, -0.03, 25.78], [4.2, 4.2, 6.99], [6.28, 6.29, 6.84], [6.29, 6.29, 8.89], [4.19, 6.29, 8.91], [6.29, 4.19, 8.91], [4.19, 4.19, 11.06], [6.29, 6.29, 11.04], [6.29, 6.29, 13.13], [4.19, 6.29, 13.13], [6.29, 4.19, 13.13], [4.19, 4.19, 15.22], [6.29, 6.29, 15.22], [6.29, 6.29, 17.32], [4.19, 6.29, 17.32], [6.29, 4.19, 17.32], [4.19, 4.19, 19.42], [6.29, 6.29, 19.42], [6.28, 6.32, 21.54], [4.19, 6.27, 21.52], [6.31, 4.18, 21.51], [4.22, 4.21, 23.42], [6.28, 6.31, 23.64], [6.16, 5.88, 25.79], [4.1, 5.93, 25.73], [6.27, 4.03, 26.87], [7.37, 1.9, 37.99], [8.21, 4.41, 36.22], [7.38, 1.9, 34.14], [8.21, 4.41, 32.18], [7.37, 1.97, 30.17], [-0.0, 4.41, 27.89], [0.66, 6.93, 37.99], [1.5, 1.06, 36.22], [0.66, 6.94, 34.14], [1.49, 1.06, 32.19], [0.65, 6.87, 30.26], [1.64, 0.25, 27.78], [4.01, 0.22, 37.99], [4.85, 2.73, 36.22], [4.02, 0.22, 34.14], [4.85, 2.75, 32.21], [3.98, 0.26, 30.29], [4.63, 2.82, 28.23], [5.69, 5.25, 37.99], [6.53, 7.77, 36.22], [5.7, 5.26, 34.14], [6.55, 7.78, 32.2], [5.79, 5.24, 30.24], [6.34, 8.16, 28.03], [2.34, 3.58, 37.99], [3.18, 6.09, 36.22], [2.34, 3.58, 34.14], [3.19, 6.09, 32.22], [2.3, 3.59, 30.33], [3.36, 6.07, 28.38]], "largest_force_eV_per_A": 0.077}, "notes_on_the_results": {"warnings": ["The joined cell has rearranged, moving an atom of O in BaZrO₃ by 1.3 Å, and another search could end elsewhere.", "The crystals have begun to react or mix, and the values include that. These atoms have lost at least half of their shortest bonds to their own crystal, and are bonded to the other: 1 O of BaZrO₃ (from Zr to Th)."]}, "run_times": ["structure search with the learned potential PET-MAD and D3 (130 atoms): 304 s on 16 vCPUs (AMD EPYC).", "r²SCAN+rVV10 potentials and edges of a bulk crystal in our DFT code (5 atoms): 5 s on 16 vCPUs (AMD EPYC).", "HSE06 band edges of a bulk crystal in our DFT code (5 atoms): 5 s on 16 vCPUs (AMD EPYC).", "r²SCAN+rVV10 relaxation of a slab in our DFT code (130 atoms): 1,662 s on 16 vCPUs (Intel Xeon).", "r²SCAN+rVV10 single point of a slab in our DFT code, 7 runs (30 to 130 atoms): 18 to 568 s each on 16 vCPUs (AMD EPYC, Intel Xeon).", "r²SCAN+rVV10 relaxation of a slab in our DFT code, 6 runs (30 to 130 atoms): 38 to 794 s each on 16 vCPUs (AMD EPYC, Intel Xeon)."]}